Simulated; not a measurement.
{"formula": "ZrNb3O6", "space_group": "R-3", "property": "orbital make-up of the electronic states", "method": {"name": "r²SCAN, with Löwdin's projections of the states", "program": "our DFT code", "known_error": "In our tests on 61 crystals, our DFT code and VASP agreed within 0.05 eV on a centre and 1 point on a share nine times in ten, but another choice of orbitals often changes a share by 10 to 60% of itself, and typically moves a centre by 0.1 eV, or by 0.3 for an early metal's d and 0.7 for a metal's p."}, "notes": ["Our DFT code projects the states on free atoms' orbitals, made orthogonal by Löwdin's method, and our own script averages over energy, so counts and shares are approximate.", "A shell's centre is the mean energy of the middle 80% of its filled states, over all its element's atoms, and its marks are the means around their 10% and 90% points. Its count includes its share of the bonds, so a formally empty shell has one too.", "What a shell has below the lowest energy that is counted, as in the 2s bands of N, O and F, is left out, so its count can be short.", "Energies are from the valence-band top, and states are counted down to −12 eV. A shell may have gaps between its marks, so its centre is a mean and needn't be a level. Weight in a distant band can pull a mark far out, and the centre too.", "The shares of the highest filled and the lowest empty state are means over any states that are degenerate with them. Those within 0.3 eV can differ, since a flatter band nearby can outweigh that state.", "The rest of the states lies in shells that aren't named, such as most elements' outer s, or in no orbital, as between the atoms. Most metals' empty p shells aren't projected on, so their neighbours' counts and shares take in part of that weight.", "The remaining notes are on the crystal's structure and ground state.", "The gap in r²SCAN is typically 20 to 30% too narrow, by our tests."], "values": {"filled_shells": {"Zr 4d": {"electrons_per_atom": 1.8, "centre_eV": -5.88, "lower_mark_eV": -6.9, "upper_mark_eV": -3.3}, "Nb 4d": {"electrons_per_atom": 3.3, "centre_eV": -2.89, "lower_mark_eV": -6.7, "upper_mark_eV": -0.4}, "O 2p": {"electrons_per_atom": 4.9, "centre_eV": -5.07, "lower_mark_eV": -6.8, "upper_mark_eV": -3.5}}, "shares_within_0.3_eV_of_the_valence_band_top_percent": {"Nb 4d": 78, "O 2p": 15, "Zr 4d": 2, "the rest": 5}, "shares_within_0.3_eV_of_the_conduction_band_bottom_percent": {"Nb 4d": 57, "O 2p": 21, "Zr 4d": 16, "the rest": 6}, "shares_of_the_highest_filled_state_percent": {"Nb 4d": 77, "O 2p": 13, "Zr 4d": 2, "the rest": 8}, "shares_of_the_lowest_empty_state_percent": {"Nb 4d": 61, "Zr 4d": 19, "O 2p": 16, "the rest": 5}}, "structure": {"cell": {"a": 8.179, "c": 14.56}, "sites": [["Zr", "6c", 0, 0, 0.2232], ["Nb", "18f", 0.0217, 0.2093, 0.4224], ["O", "18f", 0.0219, 0.2042, 0.6722], ["O", "18f", 0.0799, 0.503, 0.8302]], "relaxed_in": "r²SCAN", "starting_structure": "a guess, made by putting other elements into another crystal's structure, and relaxing or resizing it with learned potentials"}, "ground_state": {"method": "r²SCAN", "program": "our DFT code", "energy_above_hull_meV_per_atom": 0, "magnetic_order": "none"}, "run_times": {"this_property": ["Our DFT code, r²SCAN single point with density of states (20 atoms, 4×4×4 k-mesh, 9×9×9 k-mesh for the density of states): 17 s on 16 vCPUs (AMD EPYC)."]}}